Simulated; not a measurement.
{"property": "cleavage with guests", "host": "Ir", "host_structure": "fcc", "plane": "(1 1 1)", "guest": "Pd on Ir sites", "coverage": "3.91 per nm², which is 1 in 4 of the plane's own cells", "series": ["The cleavage of fcc Ir on (1 1 1), with guests on Ir sites, 1 in 4 cells", "The cleavage of fcc Ir on (1 1 1), with Pd on Ir sites"], "definition": "The guests lie in an ordered sheet at the cut. The work of separation is the energy to part the crystal at a cut, per unit area, and so is the sum of the two new faces' energies. The rigid one moves the two sides apart with no atom relaxed, and the traction is its slope with the opening. The relaxed work's change for each guest is the guest's energy on the new face less that in the crystal, which is the segregation energy in Rice and Wang's theory of embrittlement. A negative one weakens the crystal. The number of guests is fixed, as in a fast fracture, and every cell is neutral. The relaxed work takes them from their lowest form in the crystal to their lowest on a face, and the rigid one parts the crystal as it has relaxed around them. The rigid values are those of one cut. The cut one layer further along, or one that leaves the guests on the other half, can be weaker. Other defects of the same atoms in the crystal, such as an interstitial guest beside a vacancy, weren't searched, and may be lower. The z axis is the plane's normal, so a slab's upper face is (1 1 1).", "method": "r²SCAN in VASP 6.6.1 (a patched build), on 28 sites that are 15.5 Å thick, in a cell of 5.44 × 5.44 Å at 60°, with about 12.5 Å of vacuum once they're apart. The learned potential PET-MAD ranked the plane's cuts, of which r²SCAN's lowest was taken, and searched the clean faces for a reconstruction in this cell. It then relaxed the guest from the faces' outermost Ir sites, and from each sort of Ir site in the crystal, in 22 relaxations. r²SCAN relaxed the lowest forms, and every value and structure here is DFT's. In the crystal the plane's lattice and the cell's lean were held, and its height relaxed on the coarser mesh, so the traction at no opening isn't quite zero. Moments were tried with the guest in the crystal and on a face. In the guest's relaxations, the host's own atoms were given moments only on a face whose clean form has some. Proposed forms in which a layer peels off, or a whole dense plane of a clean face slides onto other sites, were left out, since in a metastable crystal they begin another phase. The slab's middle, with 4 of its atoms, was held as in the crystal. The rest was relaxed on 25 k-points, and the energy is on 75 k-points, with Methfessel–Paxton smearing of 0.16 eV and, where its faces differ, a dipole correction. A relaxation had that only if the slab has a gap and its two vacuum levels differ by over 1 eV. The closed cell has the same points in the plane, and its cut was opened by lengthening its third vector, with fewer points along that as it opens, which can move the curve's tail by up to 3% of the work. All values are from plane waves to 600 eV and the PAW datasets Ir_sv_GW and Pd_sv_GW. Stresses were corrected for the basis's Pulay stress. Moments, parallel on each face, were tried on any d elements among the atoms that lose bonds. A magnetic state is given if it's over 4 meV lower, so where moments are just setting in, a traction can be too high by a few per cent of the peak. PBEsol, RPBE and r²SCAN+rVV10 repeated the key energies, and the traction at r²SCAN's peak, as single points on its structures, strained to their own lattices, but for r²SCAN+rVV10, which is on r²SCAN's. The other functionals had the starting moments of r²SCAN's magnetic states, and tried no others. Bader's charges are from critic2. Neighbours are listed out to 3.32 Å, or to 1.22 times the nearest one's distance if that is more, and gaps are those on the k-mesh. There is no spin–orbit coupling, zero-point motion or temperature.", "known_errors": "On the cases calculated so far, the main method missed its check against published measurements, most of them taken from abstracts or at second hand: against solutes' measured enthalpies of segregation to elements' surfaces, the sign was right in 63 of 69. The size was off by 85% (0.33 eV) at the median of 30, and typically 1.7 times the measured one, and the order was right in 87% of the pairs whose measurements differ by over 30%. In a few tests, a finer k-mesh, a thicker slab or single points in a second code, our DFT code, moved a guest's change in the relaxed work by about 0.01 eV, or under 1% of its cell's work. A harder search of 9 random cases moved none by over 0.01 eV. Those forms are included, but a face, or a guest on a site, may have a lower one too. The changes in the rigid work and the traction depend far more on the guest's form, and on how it lies to the cut: with N in AlN, two equally low forms give the first as 0.0 and −1.0 eV. ", "change_in_the_relaxed_work_eV_per_guest": {"r2SCAN": -0.55, "PBEsol": -0.52, "RPBE": -0.54, "r2SCAN+rVV10": -0.57}, "agreement_on_that_change": "The methods agree on the sign. They span 0.05 eV, or 9% of their mean size.", "change_in_the_relaxed_work_percent": {"r2SCAN": -6.8, "PBEsol": -6.1, "RPBE": -8.0, "r2SCAN+rVV10": -6.0}, "change_in_the_rigid_work_eV_per_guest": {"r2SCAN": -0.47, "PBEsol": -0.45, "RPBE": -0.46, "r2SCAN+rVV10": -0.5}, "change_in_the_peak_traction_percent": {"r2SCAN": -8.1, "PBEsol": -7.2, "RPBE": -8.6, "r2SCAN+rVV10": -7.7}, "agreement_on_the_traction's_change": "The methods agree on the sign. They span 1.4 percentage points, or 18% of their mean size.", "relaxed_work_of_separation_J_per_m2": {"with_guests": {"r2SCAN": 4.7, "PBEsol": 5.0, "RPBE": 3.82, "r2SCAN+rVV10": 5.54}, "clean": {"r2SCAN": 5.04, "PBEsol": 5.33, "RPBE": 4.15, "r2SCAN+rVV10": 5.9}}, "peak_traction_GPa": {"with_guests": {"r2SCAN": 39.0, "PBEsol": 41.5, "RPBE": 34.1, "r2SCAN+rVV10": 41.6}, "clean": {"r2SCAN": 42.5, "PBEsol": 44.7, "RPBE": 37.3, "r2SCAN+rVV10": 45.1}}, "cut": {"bonds_broken_in_the_cell": "12 Ir–Ir of 2.72 Å", "outermost_atoms": "4 Ir on both faces", "gap_between_its_atomic_planes_ang": 2.22}, "perfect_crystal_r2SCAN": {"space_group": "Fm-3m (225)", "conventional_cell_to_which_the_indices_refer": {"a_ang": 3.843}, "atoms": [{"element": "Ir", "neighbours_ang": "12 Ir at 2.718", "bader_charge_e": 0.0}]}, "guest_in_the_crystal_r2SCAN": {"distance_from_the_cut's_middle_ang": 1.12, "neighbours_ang": "6 Ir at 2.718, 6 Ir at 2.745", "bader_charge_e": 0.07, "expansion_along_the_normal_on_the_coarser_mesh_ang": 0.03, "that_on_the_finer_mesh_estimated_from_its_remaining_stress_ang": 0.01, "starts_on_the_coarser_mesh": [{"start": "one of the search's", "ended": "as the one given"}], "structure": {"cell_ang": [[5.435, 0.0, 0.0], [2.718, 4.707, 0.0], [-2.718, -1.569, 15.568]], "atoms_ang": ["Ir 1.359 0.785 1.093", "Ir 2.718 1.569 3.340", "Ir 4.077 2.354 5.557", "Ir 5.436 3.139 7.785", "Ir 6.794 3.923 10.014", "Ir 8.143 4.702 12.211", "Ir 2.708 3.144 1.132", "Ir 4.077 3.922 3.340", "Ir 5.436 4.707 5.559", "Ir 6.794 5.491 7.785", "Ir 8.153 6.276 10.004", "Ir 9.512 7.072 12.211", "Ir 10.871 7.845 14.456", "Ir 4.077 0.773 1.132", "Ir 5.435 1.569 3.340", "Ir 6.794 2.354 5.559", "Ir 8.152 3.139 7.785", "Ir 9.512 3.923 10.004", "Ir 10.881 4.702 12.211", "Ir 12.230 5.492 14.456", "Ir 5.445 3.144 1.132", "Ir 6.794 3.923 3.330", "Ir 8.152 4.707 5.559", "Ir 9.512 5.492 7.787", "Ir 10.871 6.276 10.004", "Ir 12.230 7.061 12.250", "Ir 13.589 7.845 14.456", "Pd 9.512 5.492 14.456"]}}, "guest_on_a_face_r2SCAN": {"face": "upper", "height_over_the_host's_outermost_atom_ang": 0.16, "neighbours_ang": "6 Ir at 2.723, 3 Ir at 2.812", "bader_charge_e": 0.03, "work_function_eV": {"upper_face": 5.44, "lower_face": 5.53}, "starts_on_the_coarser_mesh": [{"start": "one of the search's", "ended": "as the one given"}], "structure": {"cell_ang": [[5.435, 0.0, 0.0], [2.718, 4.707, 0.0], [0.0, 0.0, 25.8]], "atoms_ang": ["Ir 1.359 0.784 6.307", "Ir 2.718 1.569 8.465", "Ir 4.077 2.353 10.678", "Ir 5.436 3.138 12.907", "Ir 6.795 3.923 15.135", "Ir 8.152 4.706 17.329", "Ir 2.720 3.137 6.306", "Ir 4.077 3.922 8.465", "Ir 5.436 4.707 10.678", "Ir 6.795 5.492 12.907", "Ir 8.155 6.275 15.136", "Ir 9.513 7.063 17.329", "Ir 10.873 7.844 19.497", "Ir 4.077 0.786 6.306", "Ir 5.436 1.569 8.465", "Ir 6.795 2.354 10.678", "Ir 8.154 3.138 12.907", "Ir 9.513 3.924 15.136", "Ir 10.874 4.706 17.329", "Ir 12.230 5.494 19.497", "Ir 5.435 3.137 6.306", "Ir 6.795 3.923 8.467", "Ir 8.153 4.707 10.678", "Ir 9.513 5.492 12.907", "Ir 10.870 6.275 15.136", "Ir 12.230 7.061 17.349", "Ir 13.587 7.844 19.497", "Pd 9.513 5.492 19.661"]}}, "clean_slab_r2SCAN": {"work_function_eV": 5.52, "largest_move_from_the_crystal's_sites_ang": 0.06}, "rigid_opening_with_guests_r2SCAN": {"columns": ["opening_ang", "energy_J_per_m2", "traction_GPa"], "rows": ["0 | 0.0 | 0.51", "0.25 | 0.513 | 33.8", "0.45 | 1.261 | 39.0", "0.65 | 2.018 | 35.9", "0.9 | 2.825 | 28.4", "1.4 | 3.873 | 14.5", "2.2 | 4.545 | 4.25", "apart | 4.821 | –"]}, "rigid_opening_clean_r2SCAN": {"columns": ["opening_ang", "energy_J_per_m2", "traction_GPa"], "rows": ["0 | 0.0 | 0.13", "0.25 | 0.559 | 36.9", "0.45 | 1.374 | 42.5", "0.65 | 2.193 | 38.8", "0.9 | 3.059 | 30.3", "1.4 | 4.162 | 15.0", "2.2 | 4.844 | 4.21", "apart | 5.117 | –"]}, "run_times": ["r²SCAN relaxation of the crystal, in VASP (1 atoms): 229 s on 16 vCPUs (AMD EPYC).", "a search of cuts and their faces on the learned potential PET-MAD (7 atoms): 72 s on 16 vCPUs (Intel Xeon).", "r²SCAN relaxation of a slab, in VASP (7 atoms): 129 s on 16 vCPUs (AMD EPYC).", "r²SCAN trial of moments, in VASP (7 atoms): 237 s on 16 vCPUs (Intel Xeon).", "r²SCAN relaxation of a slab, from a shake, in VASP (7 atoms): 463 s on 16 vCPUs (Intel Xeon).", "a search of faces in a wider cell on the learned potential PET-MAD (28 atoms): 228 s on 16 vCPUs (AMD EPYC).", "r²SCAN relaxation of a slab, in VASP, 2 runs (28 atoms): 318 to 969 s each on 32 vCPUs (AMD EPYC, Intel Xeon).", "r²SCAN trial of moments, in VASP, 3 runs (28 atoms): 802 to 1,245 s each on 32 vCPUs (AMD EPYC).", "r²SCAN relaxation of a slab, from a shake, in VASP (28 atoms): 2,228 s on 32 vCPUs (AMD EPYC).", "a search of a guest's sites on the learned potential PET-MAD (28 atoms): 92 s on 16 vCPUs (Intel Xeon).", "r²SCAN single point of the closed cell, in VASP, 3 runs (28 atoms): 291 to 1,067 s each on 32 vCPUs (AMD EPYC).", "r²SCAN single point of a slab, in VASP, 4 runs (28 atoms): 867 to 4,299 s each on 32 vCPUs (AMD EPYC, Intel Xeon).", "r²SCAN single point of a partly opened cut, in VASP, 12 runs (28 atoms): 610 to 1,535 s each on 32 vCPUs (AMD EPYC, Intel Xeon).", "PBEsol relaxation of the crystal, in VASP (1 atoms): 30 s on 16 vCPUs (AMD EPYC).", "PBEsol single point of the closed cell, in VASP, 2 runs (28 atoms): 295 to 400 s each on 32 vCPUs (AMD EPYC).", "PBEsol single point of a slab, in VASP, 4 runs (28 atoms): 320 to 622 s each on 32 vCPUs (AMD EPYC, Intel Xeon).", "PBEsol single point of a partly opened cut, in VASP, 2 runs (28 atoms): 283 to 662 s each on 32 vCPUs (AMD EPYC, Intel Xeon).", "RPBE relaxation of the crystal, in VASP (1 atoms): 33 s on 16 vCPUs (AMD EPYC).", "RPBE single point of the closed cell, in VASP, 2 runs (28 atoms): 279 to 317 s each on 32 vCPUs (AMD EPYC).", "RPBE single point of a slab, in VASP, 4 runs (28 atoms): 313 to 553 s each on 32 vCPUs (AMD EPYC, Intel Xeon).", "RPBE single point of a partly opened cut, in VASP, 2 runs (28 atoms): 412 to 413 s each on 32 vCPUs (AMD EPYC).", "r²SCAN+rVV10 single point of the closed cell, in VASP, 2 runs (28 atoms): 389 to 711 s each on 32 vCPUs (AMD EPYC, Intel Xeon).", "r²SCAN+rVV10 single point of a slab, in VASP, 4 runs (28 atoms): 949 to 1,895 s each on 32 vCPUs (AMD EPYC, Intel Xeon).", "r²SCAN+rVV10 single point of a partly opened cut, in VASP, 2 runs (28 atoms): 936 to 1,021 s each on 32 vCPUs (AMD EPYC, Intel Xeon).", "r²SCAN relaxation of the crystal with its guest, in VASP (28 atoms): 716 s on 32 vCPUs (AMD EPYC)."]}